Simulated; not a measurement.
{"material": "R-3c InBO₃(10-14) on Fd-3m C(100)", "family": "junctions of semiconductors and insulators", "design": {"substrate": "C", "film": "InBO3", "fit": 1}, "method": "One abrupt interface between two stoichiometric slabs in vacuum, at 0 K, with the film strained to the substrate. Indices are on the axes of each space group's standard setting. Each crystal was relaxed beforehand in r²SCAN+rVV10 in VASP. The learned potential PET-MAD ranked its faces and endings, and with D3 chose the arrangement, and but for magnetic metals and some other magnets set the film's thinning and inner displacements and each slab's far face, which DFT holds as they are. r²SCAN+rVV10 in our DFT code (PAW, 480 eV, dipole correction) relaxed up to 6 Å on each side of the interface, and the same atoms of each slab alone, for up to three pairs of endings. The values are those of the pair with the highest work of separation less the cost of its two cuts, which is the potential's less what the bare slabs gain in DFT. Band edges are those of the unstrained bulk crystals in HSE06, plus any spin–orbit shift from r²SCAN in VASP, lined up by the atoms' potentials in each slab's middle, and followed to the interface along any field there.", "check_against_measurements": {"summary": "The valence offsets were compared with published measurements on 103 pairs, whatever face was measured, and the conduction offsets on 40, many of them derived from measured gaps. They were 0.91 and 0.93 eV off (root mean square). Half of the valence offsets were within 0.38 eV, but 19 missed by over 1 eV, and the worst by 3.9 eV. Sorted afterwards, those with a face that is said to be made neutral by a partly filled plane, or with a warning of a field, did no better than predicting no change, and those with a gap of over 6 eV were about 1.2 eV off. The work and the dipole are unchecked. About a fifth of the library was added after this comparison: most of its magnets, ordered alloys and semimetals, every crystal of over 24 atoms, and those with Pr, Nd or a noble gas.", "properties": {"valence offset": {"bar": "missed, with a mean error in a change of 0.92 eV, against a bar of 0.35 and 1.76 for predicting no change", "least_change_taken_as_resolved": "0.95 eV"}, "conduction offset": {"bar": "missed, with a mean error in a change of 0.70 eV, against a bar of 0.35 and 1.42 for predicting no change", "least_change_taken_as_resolved": "0.95 eV"}}}, "known_limit": "Our DFT code often warns that a k-mesh, which is shifted off Γ, lacks the crystal's symmetry. For 107 bulk crystals with that warning, the HSE06 gaps were within 0.1 eV of VASP's. Its effect on the slabs is untested.", "warnings": ["Nothing tests how far the two crystals would react in time, or whether this interface could be grown. Other faces, endings or oxygen contents can give very different values."], "caution": "Some of these results are doubtful; see the notes after them.", "substrate": {"formula": "C", "space_group": "Fd-3m", "lattice_lengths_A": [3.559, 3.559, 3.559], "face": "(100)", "cells_in_the_ending": 1, "outer_planes_before_relaxing": "C, C at 0.9 Å, C at 1.8 Å, C at 2.7 Å", "hse06_gap_eV": 5.3, "r2scan_rvv10_gap_without_spin_orbit_coupling_eV": 4.34, "spin_orbit_coupling_included": false, "bare_ionisation_energy_eV": 6.67, "bare_electron_affinity_eV": 1.37}, "film": {"formula": "InBO3", "space_group": "R-3c", "lattice_lengths_A": [4.84, 4.84, 15.442], "face": "(10-14)", "cells_in_the_ending": 1, "outer_planes_before_relaxing": "O₂, In₂B₂O₂ at 0.8 Å, O₂ at 1.6 Å, O₂ at 2.8 Å", "on_the_relaxed_bare_face": "each element's outermost atom lies at a depth of 0.0 Å for O, 0.7 Å for B and 0.9 Å for In", "note": "The lattice lengths are the unstrained crystal's, and the bare levels the strained film's.", "hse06_gap_eV": 4.76, "r2scan_rvv10_gap_without_spin_orbit_coupling_eV": 3.6, "spin_orbit_coupling_included": true, "bare_ionisation_energy_eV": 8.49, "bare_electron_affinity_eV": 3.73}, "fit": "1 cell of InBO₃(10-14) on 6 of C(100), with [1-210] along [011], in 38.0 Å² and 178 atoms; the film is strained by +4.0% and −0.6% in the plane and −0.9% along its normal", "values": {"valence_offset_eV": -2.34, "conduction_offset_eV": -2.88, "work_of_separation_J_per_m2": 1.88, "shortest_distance_across_A": 1.4, "interface_dipole_eV": -0.52, "alignment": "staggered (type II), with the lower conduction edge in InBO₃ and the higher valence edge in C"}, "standard_errors": {}, "definitions": {"valence_offset_eV": "The film's valence edge less the substrate's.", "conduction_offset_eV": "The film's conduction edge less the substrate's.", "work_of_separation_J_per_m2": "The energy to part the interface into two relaxed slabs, with the film still strained.", "shortest_distance_across_A": "The shortest distance between an atom of the substrate and one of the film.", "interface_dipole_eV": "How far joining raises the film's levels against the substrate's, from where a common vacuum level puts them."}, "search": ["the learned potential PET-MAD, with D3's dispersion, relaxed 32 placings, and has a work of separation of 1.54 J/m² for this one", "C ends, before relaxing and in one cell of its face, in C, C at 0.9 Å, C at 1.8 Å, C at 2.7 Å", "InBO₃ ends, before relaxing and in one cell of its face, in O₂, In₂B₂O₂ at 0.8 Å, O₂ at 1.6 Å, O₂ at 2.8 Å", "the far face of C, away from the interface, is capped with hydrogen, which the count of atoms includes"], "other_endings": [], "bonding": "shortest distance across 1.40 Å (O–C, the film's atom first); contacts within 1.17 times their covalent radii and 0.7 Å of both atoms' shortest: O–C 7.9 per nm² at 1.40–1.44 Å, B–C 2.6 per nm² at 1.87 Å, In–C 5.3 per nm² at 2.18–2.20 Å", "structure": {"cell_A": [[5.033, 0.0, 0.0], [0.0, 7.549, 0.0], [0.0, 0.0, 48.0]], "symbols": "C C C C C C C C C C C C C C C C H H C C C C C C C C C C C C C C C C H H C C C C C C C C C C C C C C C C H H C C C C C C C C C C C C C C C C H H C C C C C C C C C C C C C C C C H H C C C C C C C C C C C C C C C C H H O O In In B B O O O O O O In In B B O O O O O O In In B B O O O O O O In In B B O O O O O O In In B B O O O O O O In In B B O O O O O O In In B B O O O O", "substrate_atoms": 108, "positions_from_the_learned_potential_A": [[0.15, 1.26, 8.06], [5.03, 0.0, 8.9], [1.26, 0.0, 9.8], [1.26, 1.26, 10.68], [5.03, 1.26, 11.57], [0.0, 0.0, 12.45], [1.26, 0.0, 13.34], [1.26, 1.26, 14.23], [0.0, 1.26, 15.12], [0.0, 0.0, 16.01], [1.26, 0.0, 16.9], [1.25, 1.26, 17.8], [5.03, 1.25, 18.73], [0.0, 7.54, 19.66], [1.35, 7.54, 20.46], [1.64, 1.28, 21.21], [4.79, 1.26, 7.05], [1.15, 1.26, 7.81], [0.15, 3.78, 8.06], [5.03, 2.52, 8.9], [1.26, 2.52, 9.8], [1.26, 3.77, 10.68], [5.03, 3.77, 11.57], [0.0, 2.52, 12.45], [1.26, 2.52, 13.34], [1.26, 3.77, 14.23], [0.0, 3.77, 15.12], [0.0, 2.52, 16.01], [1.26, 2.52, 16.9], [1.23, 3.77, 17.79], [5.03, 3.78, 18.72], [5.02, 2.52, 19.65], [1.33, 2.54, 20.44], [1.69, 3.77, 21.26], [4.79, 3.78, 7.05], [1.15, 3.77, 7.81], [0.15, 6.29, 8.06], [5.03, 5.03, 8.9], [1.26, 5.03, 9.8], [1.26, 6.29, 10.68], [5.03, 6.29, 11.57], [0.0, 5.03, 12.45], [1.26, 5.03, 13.34], [1.26, 6.29, 14.23], [0.0, 6.29, 15.12], [0.0, 5.03, 16.01], [1.26, 5.03, 16.9], [1.25, 6.29, 17.79], [5.03, 6.29, 18.73], [5.02, 5.03, 19.65], [1.33, 5.05, 20.51], [1.73, 6.31, 21.3], [4.79, 6.29, 7.05], [1.15, 6.29, 7.81], [2.66, 1.26, 8.06], [2.51, 0.0, 8.9], [3.77, 0.0, 9.8], [3.78, 1.26, 10.68], [2.52, 1.26, 11.57], [2.52, 0.0, 12.45], [3.77, 0.0, 13.34], [3.77, 1.26, 14.23], [2.52, 1.26, 15.12], [2.52, 0.0, 16.01], [3.77, 0.0, 16.9], [3.78, 1.26, 17.79], [2.52, 1.25, 18.63], [2.53, 7.54, 19.49], [3.7, 7.51, 20.52], [3.28, 1.25, 21.29], [2.27, 1.26, 7.05], [3.67, 1.26, 7.81], [2.66, 3.78, 8.06], [2.51, 2.52, 8.9], [3.77, 2.52, 9.8], [3.78, 3.77, 10.68], [2.52, 3.77, 11.57], [2.52, 2.52, 12.45], [3.77, 2.52, 13.34], [3.77, 3.77, 14.23], [2.52, 3.77, 15.12], [2.52, 2.52, 16.01], [3.77, 2.52, 16.9], [3.78, 3.77, 17.79], [2.5, 3.77, 18.63], [2.51, 2.51, 19.47], [3.67, 2.51, 20.49], [3.28, 3.8, 21.24], [2.27, 3.78, 7.05], [3.67, 3.77, 7.81], [2.66, 6.29, 8.06], [2.51, 5.03, 8.9], [3.77, 5.03, 9.8], [3.78, 6.29, 10.68], [2.52, 6.29, 11.57], [2.52, 5.03, 12.45], [3.77, 5.03, 13.34], [3.77, 6.29, 14.23], [2.52, 6.29, 15.12], [2.52, 5.03, 16.01], [3.77, 5.03, 16.9], [3.78, 6.29, 17.79], [2.51, 6.29, 18.63], [2.5, 5.04, 19.47], [3.66, 5.03, 20.43], [3.38, 6.21, 21.36], [2.27, 6.29, 7.05], [3.67, 6.29, 7.81], [3.17, 1.85, 40.95], [4.83, 5.62, 40.95], [1.43, 6.59, 40.09], [1.54, 2.82, 40.09], [4.08, 4.75, 40.26], [3.92, 0.97, 40.25], [2.67, 4.74, 40.29], [0.3, 0.96, 40.29], [4.73, 3.79, 39.43], [3.27, 0.02, 39.43], [0.76, 6.28, 38.09], [2.2, 2.5, 38.09], [4.02, 3.5, 37.38], [3.97, 7.28, 37.38], [1.48, 1.6, 37.33], [1.48, 5.38, 37.34], [0.1, 1.6, 37.38], [2.87, 5.37, 37.38], [2.18, 0.71, 36.56], [0.78, 4.48, 36.56], [3.29, 3.16, 35.37], [4.71, 6.93, 35.37], [1.48, 0.41, 34.56], [1.48, 4.18, 34.56], [4.0, 6.07, 34.56], [4.0, 2.3, 34.56], [2.61, 6.07, 34.56], [0.36, 2.3, 34.56], [4.71, 5.21, 33.75], [3.29, 1.44, 33.75], [0.77, 0.09, 32.56], [2.19, 3.87, 32.55], [4.0, 4.9, 31.75], [4.0, 1.12, 31.75], [1.48, 3.01, 31.74], [1.49, 6.78, 31.74], [0.09, 3.01, 31.75], [2.88, 6.78, 31.75], [2.19, 2.15, 30.93], [0.77, 5.92, 30.93], [3.29, 4.58, 29.74], [4.71, 0.81, 29.74], [1.48, 1.83, 28.93], [1.48, 5.61, 28.93], [4.0, 7.49, 28.93], [4.0, 3.72, 28.93], [2.61, 7.49, 28.93], [0.36, 3.72, 28.93], [4.71, 6.63, 28.12], [3.29, 2.86, 28.12], [0.82, 1.52, 26.94], [2.22, 5.3, 26.94], [4.01, 6.23, 26.07], [4.03, 2.49, 26.18], [1.53, 4.39, 26.2], [1.49, 0.68, 26.09], [0.14, 4.38, 26.18], [2.87, 0.63, 25.96], [2.24, 3.51, 25.39], [0.72, 7.38, 25.3], [3.02, 5.76, 24.06], [4.98, 2.31, 24.26], [1.48, 3.76, 23.46], [1.48, 6.93, 23.41], [4.8, 1.68, 23.13], [3.92, 5.41, 22.97], [3.61, 1.23, 22.66], [0.15, 5.4, 23.58], [1.04, 1.35, 22.52], [3.75, 3.95, 22.54]], "relaxed_positions_A": [[0.15, 1.26, 8.06], [5.03, 0.0, 8.9], [1.26, 0.0, 9.8], [1.26, 1.26, 10.68], [5.03, 1.26, 11.57], [0.0, 0.0, 12.45], [1.26, 0.0, 13.34], [1.26, 1.26, 14.23], [0.0, 1.26, 15.12], [0.0, 0.0, 16.01], [1.26, 0.0, 16.9], [1.25, 1.26, 17.79], [5.04, 1.25, 18.73], [0.0, 7.54, 19.67], [1.36, 7.53, 20.46], [1.64, 1.27, 21.21], [4.79, 1.26, 7.05], [1.15, 1.26, 7.81], [0.15, 3.78, 8.06], [5.03, 2.52, 8.9], [1.26, 2.52, 9.8], [1.26, 3.77, 10.68], [5.03, 3.77, 11.57], [0.0, 2.52, 12.45], [1.26, 2.52, 13.34], [1.26, 3.77, 14.23], [0.0, 3.77, 15.12], [0.0, 2.52, 16.01], [1.26, 2.52, 16.9], [1.25, 3.77, 17.79], [5.03, 3.78, 18.74], [5.03, 2.51, 19.65], [1.33, 2.53, 20.45], [1.69, 3.77, 21.27], [4.79, 3.78, 7.05], [1.15, 3.77, 7.81], [0.15, 6.29, 8.06], [5.03, 5.03, 8.9], [1.26, 5.03, 9.8], [1.26, 6.29, 10.68], [5.03, 6.29, 11.57], [0.0, 5.03, 12.45], [1.26, 5.03, 13.34], [1.26, 6.29, 14.23], [0.0, 6.29, 15.12], [0.0, 5.03, 16.01], [1.26, 5.03, 16.9], [1.25, 6.29, 17.79], [5.03, 6.29, 18.73], [5.02, 5.04, 19.66], [1.32, 5.05, 20.51], [1.72, 6.31, 21.32], [4.79, 6.29, 7.05], [1.15, 6.29, 7.81], [2.66, 1.26, 8.06], [2.51, 0.0, 8.9], [3.77, 0.0, 9.8], [3.78, 1.26, 10.68], [2.52, 1.26, 11.57], [2.52, 0.0, 12.45], [3.77, 0.0, 13.34], [3.77, 1.26, 14.23], [2.52, 1.26, 15.12], [2.52, 0.0, 16.01], [3.77, 0.0, 16.9], [3.79, 1.26, 17.79], [2.53, 1.26, 18.63], [2.53, 7.54, 19.5], [3.71, 7.51, 20.52], [3.3, 1.24, 21.3], [2.27, 1.26, 7.05], [3.67, 1.26, 7.81], [2.66, 3.78, 8.06], [2.51, 2.52, 8.9], [3.77, 2.52, 9.8], [3.78, 3.77, 10.68], [2.52, 3.77, 11.57], [2.52, 2.52, 12.45], [3.77, 2.52, 13.34], [3.77, 3.77, 14.23], [2.52, 3.77, 15.12], [2.52, 2.52, 16.01], [3.77, 2.52, 16.9], [3.78, 3.78, 17.79], [2.51, 3.78, 18.64], [2.52, 2.51, 19.48], [3.69, 2.51, 20.49], [3.29, 3.8, 21.25], [2.27, 3.78, 7.05], [3.67, 3.77, 7.81], [2.66, 6.29, 8.06], [2.51, 5.03, 8.9], [3.77, 5.03, 9.8], [3.78, 6.29, 10.68], [2.52, 6.29, 11.57], [2.52, 5.03, 12.45], [3.77, 5.03, 13.34], [3.77, 6.29, 14.23], [2.52, 6.29, 15.12], [2.52, 5.03, 16.01], [3.77, 5.03, 16.9], [3.78, 6.29, 17.79], [2.51, 6.29, 18.63], [2.5, 5.04, 19.48], [3.67, 5.04, 20.43], [3.39, 6.22, 21.37], [2.27, 6.29, 7.05], [3.67, 6.29, 7.81], [3.17, 1.81, 40.97], [4.83, 5.59, 40.97], [1.43, 6.56, 40.11], [1.54, 2.78, 40.1], [4.08, 4.71, 40.27], [3.92, 0.94, 40.27], [2.67, 4.7, 40.31], [0.3, 0.93, 40.31], [4.73, 3.76, 39.45], [3.27, -0.02, 39.44], [0.76, 6.24, 38.11], [2.2, 2.47, 38.11], [4.02, 3.47, 37.4], [3.97, 7.24, 37.4], [1.48, 1.57, 37.35], [1.48, 5.35, 37.35], [0.1, 1.56, 37.4], [2.87, 5.34, 37.4], [2.18, 0.68, 36.57], [0.78, 4.45, 36.57], [3.29, 3.12, 35.39], [4.71, 6.9, 35.38], [1.48, 0.37, 34.57], [1.48, 4.15, 34.57], [4.0, 6.04, 34.57], [4.0, 2.26, 34.57], [2.61, 6.04, 34.57], [0.36, 2.26, 34.57], [4.71, 5.18, 33.76], [3.29, 1.4, 33.76], [0.77, 0.06, 32.57], [2.19, 3.84, 32.57], [4.0, 4.86, 31.76], [4.0, 1.09, 31.76], [1.48, 2.97, 31.76], [1.49, 6.75, 31.76], [0.09, 2.97, 31.76], [2.88, 6.75, 31.76], [2.19, 2.11, 30.95], [0.77, 5.89, 30.95], [3.29, 4.54, 29.76], [4.71, 0.77, 29.76], [1.48, 1.8, 28.95], [1.48, 5.57, 28.95], [4.0, 7.46, 28.95], [4.0, 3.68, 28.95], [2.61, 7.46, 28.95], [0.36, 3.69, 28.95], [4.71, 6.6, 28.14], [3.29, 2.83, 28.14], [0.82, 1.51, 26.97], [2.23, 5.29, 26.96], [4.01, 6.19, 26.03], [4.03, 2.47, 26.18], [1.52, 4.36, 26.23], [1.49, 0.65, 26.14], [0.14, 4.35, 26.24], [2.87, 0.61, 26.02], [2.23, 3.48, 25.42], [0.72, 7.37, 25.35], [2.98, 5.77, 24.1], [4.99, 2.29, 24.3], [1.47, 3.76, 23.46], [1.43, 6.91, 23.4], [4.82, 1.68, 23.14], [3.9, 5.42, 22.99], [3.63, 1.23, 22.67], [0.11, 5.38, 23.68], [1.06, 1.36, 22.53], [3.75, 3.97, 22.56]], "largest_force_eV_per_A": 0.198}, "notes_on_the_results": {"warnings": ["Alone, the slab of C has states deep in its gap, as a face that isn't fully reconstructed does. Its bare levels, the dipole and the work may therefore be far from a real surface's, and so may the line-up where the crystals hardly bond.", "The joined cell has rearranged, moving an atom of O in InBO₃ by 1.6 Å, and another search could end elsewhere."]}, "run_times": ["structure search with the learned potential PET-MAD and D3 (178 atoms): 707 s on 16 vCPUs (AMD EPYC).", "r²SCAN+rVV10 potentials and edges of a bulk crystal in our DFT code, 2 runs (2 to 10 atoms): 7 s each on 16 vCPUs (AMD EPYC, Intel Xeon).", "HSE06 band edges of a bulk crystal in our DFT code, 2 runs (2 to 10 atoms): 4 to 9 s each on 16 vCPUs (AMD EPYC, Intel Xeon).", "r²SCAN+rVV10 relaxation of a slab in our DFT code, 3 runs (70 to 178 atoms): 77 to 724 s each on 16 vCPUs (AMD EPYC, Intel Xeon).", "r²SCAN+rVV10 single point of a slab in our DFT code, 3 runs (70 to 178 atoms): 34 to 106 s each on 16 vCPUs (Intel Xeon)."]}